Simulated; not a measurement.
{"formula": "Tl2CuVS4", "space_group": "Fddd", "property": "Bader charges", "method": {"name": "r²SCAN+rVV10, with Bader's analysis of the density", "program": "our DFT code", "known_error": "In our tests on over 100 crystals, our DFT code's and VASP's mean charges of an element differed by 0.01 e in the median, and by about 0.3 e at most, in perchlorates, where our DFT code's match a calculation with all the electrons."}, "notes": ["A Bader charge is not an oxidation state: in a salt it's usually smaller, and in an alloy it also counts how the atoms share the space.", "Our own script averages the atoms' charges, and gives any maximum of the density on a bond between two like atoms of a non-metal or metalloid to those atoms.", "The values leave out spin–orbit coupling.", "The remaining notes are on the crystal's structure and ground state.", "r²SCAN+rVV10 puts Cu's and Ag's filled d levels too high, so such a compound's gap is typically 0.6 to 1.1 eV too narrow, and can close."], "values": {"mean_charges_e": {"Tl": 0.67, "Cu": 0.51, "V": 1.55, "S": -0.85}, "mean_basin_volumes_Å3": {"Tl": 29.4, "Cu": 13.1, "V": 9.3, "S": 27.5}}, "structure": {"origin_choice": 2, "cell": {"a": 5.366, "b": 13.046, "c": 21.864}, "sites": [["Tl", "16g", 0.125, 0.125, 0.4462], ["Cu", "8a", 0.125, 0.125, 0.125], ["V", "8b", 0.125, 0.125, 0.625], ["S", "32h", 0.1048, 0.2788, 0.9323]], "relaxed_in": "r²SCAN+rVV10", "starting_structure": "a guess, made by putting other elements into another crystal's structure, and relaxing or resizing it with learned potentials"}, "ground_state": {"method": "r²SCAN+rVV10", "program": "our DFT code", "energy_above_hull_meV_per_atom": 0, "magnetic_order": "none"}, "run_times": {"this_property": ["Our DFT code, r²SCAN+rVV10 single point with Bader charges (16 atoms, 160 k-points): 39 s on 16 vCPUs (Intel Xeon)."]}}